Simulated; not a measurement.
{"reaction": "MoO2Cl2 + H2O2 → MoO2(OOH)Cl + HCl", "what": "Protolysis in the gas: the OOH of H2O2 takes the place of Cl on Mo, and that leaves with its H.", "about": "One reaction of two uncharged molecules in the gas. The first is a precursor for atomic layer or chemical vapour deposition, a fragment of one or the product of its earlier exchanges, and the other a co-reactant, etchant, by-product or radical that it may meet. Such reactions run where doses overlap, and are only analogues of those on a surface. The reaction was listed by rule, so the same pair may react faster in another way, and its molecules may never have been made. Each is taken as a monomer, though some, such as BH3 and many of Al's, dimerise. Formulas show which atoms are joined, and no multiple bonds.", "method": {"program": "PySCF 2.15.1, in Gaussian basis sets with density fitting. Elements beyond Kr have scalar-relativistic core potentials, and lighter ones no relativity.", "search": "The learned potential OrbMol-v2 searched each molecule's shapes, conformers and spins. It sought the path from random guesses with the bonds half made, and by drawing the free molecules together, and followed each saddle down on both sides. Isomers of one complex are taken to interconvert freely.", "structures": "The lowest few forms of each molecule and the lowest path's saddles were relaxed in ωB97X-D3(BJ), in def2-TZVP with def2-SVP on C and H. So were that path's intermediates, and the reactants' complex and the deepest one where the potential binds them by over 34 kJ/mol, in one whole spin. That functional also gave the harmonic vibrations (by finite differences), the dipoles, the Mayer bond orders and the Hirshfeld charges, whose free atoms are spherical, spin-restricted Hartree–Fock ones.", "energies": "Single points on those structures in def2-TZVPD, with no counterpoise correction. ωB97M-V is the main method, and each molecule has the spin that is lowest in it. Open shells are unrestricted, and so is a singlet saddle, pair's complex or molecule with a partly filled d shell, where ωB97X-D3(BJ) finds that lower. Those states were tested for stability only in that functional, from which the others start. The d⁰ molecules of Cr, Ru and Os were tested too, unless a doubt says otherwise, but are taken as open shells only where all four functionals prefer that by 8 kJ/mol or more, since exact exchange favours it. Other singlet molecules are restricted and untested. r²SCAN has no exact exchange, and usually puts barriers too low. Spin–orbit coupling is left out, but for the levels of free O, OH and halogen atoms, which are from separate first-order PBE0 runs in our DFT code.", "CCSD(T)": "On restricted Hartree–Fock orbitals with a frozen core, in def2-TZVPP, plus MP2's change on going to def2-QZVPP. It isn't extrapolated to a complete basis. Transition metals' outer s and p shells, and the d shells of Ga to Br and In to I, are correlated in these valence bases with no counterpoise correction, which overbinds their saddles and complexes (by up to 26 kJ/mol, or 39%, in a few tests in MP2).", "thermal_terms": "Ideal gases at 1 bar, of rigid rotors with unscaled harmonic vibrations, each in one conformer. The entropy of modes under about 100 cm⁻¹ is damped by Grimme's formula. All the methods share these terms.", "rates": "Transition-state theory from the free reactants over each saddle, with Eckart's tunnelling. That is in series with their meeting, as hard spheres 5 Å across, and with the products' parting, by detailed balance with such a meeting (or for a single product, with its falling apart at kT/h). They're forward rates, in the limit of high pressure, with any complex in a steady state. An error of 10 kJ/mol changes one eightfold at 300 °C. The shared entropies' error can be tenfold too, and isn't in the spread."}, "known_errors": ["Against measurements on small molecules, ωB97M-V missed three of our five marks. Its reaction enthalpies are off by 7 kJ/mol on average (8%) in 27 cases with no transition metal, which passed, and by 20 (24%) in 14 with one, which missed. Its 16 rates of abstraction are off threefold on average, which passed. Its 12 other rates are off twentyfold, and their changes between like cases by 106%, which missed. The worst are its only two of transition metals: Ti(NMe2)4 with NH3 is ten million times too slow, for no known reason, and Fe(CO)4 with H2, which changes spin, 20,000 times too fast. Its 20 activation energies are off by 7 kJ/mol (42%), which missed. In that order CCSD(T), which lacks that Ti case, is off by 6%, 16%, elevenfold, eightfold and 21%. Four more cases have no calculated rate. Nearly all the rates are of silanes and germanes, and none is of Mo, W, Ru, Rh or Ir, nor of an exchange between centres, a silylation, an addition to an oxo or a transfer of O.", "In 47 random cases with a rate, most of them small, a separate search from other random starts gave one over ten times higher in 1 (2%), by 300,000 times, and over ten times lower in 2.", "DFT refines only the potential's lowest saddle for a stage, unless that fails. "], "molecules": {"MoO2Cl2": {"spin": "singlet", "reacting_bonds": ["Mo–Cl 2.24 Å, order 1.00"], "charges_e": ["Mo +0.89"], "dipole_D": 1.02, "symmetry_number": 2}, "H2O2": {"spin": "singlet", "reacting_bonds": ["H–O 0.97 Å, order 0.98"], "dipole_D": 1.85, "symmetry_number": 2}, "MoO2(OOH)Cl": {"spin": "singlet", "reacting_bonds": ["Mo–O 1.92 Å, order 0.82; summed over that group's 2 donor atoms, 1.05"], "charges_e": ["Mo +0.92"], "dipole_D": 2.62, "symmetry_number": 1}, "HCl": {"spin": "singlet", "reacting_bonds": ["H–Cl 1.28 Å, order 0.99"], "dipole_D": 1.26, "symmetry_number": 1}}, "reaction_enthalpy_at_298_K_kJ_mol": {"ωB97M-V": 10.9, "PW6B95-D3(BJ)": 15.4, "PBE0-D3(BJ)": 17.1, "r²SCAN-D4": 4.0, "CCSD(T)": 11.2, "range": "13.1 kJ/mol, 112% of their mean size", "signs": "agree"}, "of_which_zero_point_kJ_mol": -9.0, "reaction_entropy_at_298_K_J_mol_K": -15.5, "ωB97M-V_reaction_free_energy_at_1_bar_kJ_mol": {"100 °C": 16.7, "200 °C": 18.1, "300 °C": 19.4, "400 °C": 20.5}, "paths": [{"whole_spin": "singlet", "tries": 216, "path": "The lowest found. A lower one may exist.", "stages": [{"saddle_between": "the reactants' complex and the products' complex, by descents in DFT", "imaginary_mode_cm-1": "702i", "enthalpy_over_the_free_reactants_at_298_K_kJ_mol": {"ωB97M-V": 41.0, "PW6B95-D3(BJ)": 45.9, "PBE0-D3(BJ)": 40.4, "r²SCAN-D4": 22.0, "CCSD(T)": 37.6, "range": "23.9 kJ/mol, 64% of their mean size", "signs": "agree"}, "of_which_zero_point_kJ_mol": -6.8, "entropy_at_298_K_J_mol_K": -170.9, "parting": ["Mo–Cl 2.69 Å, order 0.50", "H–O 1.29 Å, order 0.36"], "forming": ["Mo–O 2.09 Å, order 0.51; summed over that group's 2 donor atoms, 0.73", "H–Cl 1.48 Å, order 0.58"], "charge_on_the_first_reactants_atoms_e": -0.07, "structure_Å": "Mo 0.00 0.00 0.00; Cl -1.29 1.84 0.26; Cl -2.29 -1.38 -0.30; O 1.47 0.63 -0.46; O 0.27 -0.66 1.49; O 0.10 -1.53 -1.42; H -1.11 -1.82 -1.07; O -0.27 -0.48 -2.35; H 0.59 -0.30 -2.78"}], "lowest_complexes_found": [{"what": "the reactants' complex", "enthalpy_over_the_free_reactants_at_298_K_kJ_mol": {"ωB97M-V": -36.0, "PW6B95-D3(BJ)": -32.7, "PBE0-D3(BJ)": -32.2, "r²SCAN-D4": -37.5, "range": "5.3 kJ/mol, 15% of their mean size", "signs": "agree"}, "entropy_at_298_K_J_mol_K": -152.4, "parting": ["Mo–Cl 2.27 Å, order 0.95", "H–O 0.97 Å, order 0.95"], "forming": ["Mo–O 2.55 Å, order 0.21; summed over that group's 2 donor atoms, 0.23", "H–Cl 2.75 Å, order 0.00"], "charge_on_the_first_reactants_atoms_e": -0.08}]}], "rates": {"°C": [100, 200, 300, 400], "log10_rate_constant_cm3_per_molecule_and_s": {"ωB97M-V": [-21.0, -19.6, -18.7, -18.0], "PW6B95-D3(BJ)": [-21.6, -20.2, -19.1, -18.4], "PBE0-D3(BJ)": [-20.9, -19.6, -18.6, -18.0], "r²SCAN-D4": [-18.3, -17.5, -17.0, -16.5], "CCSD(T)": [-20.5, -19.2, -18.4, -17.8], "range": [3.3, 2.7, 2.1, 1.9]}, "ωB97M-V_log10_chance_per_collision": [-11.6, -10.3, -9.4, -8.8], "ωB97M-V_limited_at_300_°C_by": "a saddle", "ωB97M-V_tunnelling_factor_at_the_highest_saddle": [1.4, 1.2, 1.2, 1.1]}, "run_times": ["search over shapes, conformers and spins, with the learned potential OrbMol-v2, 4 runs (2 to 7 atoms): 10 to 24 s each on 4 vCPUs (AMD EPYC).", "ωB97X-D3(BJ) relaxations and vibrations, and single points in four functionals, in PySCF, 2 runs (5 to 7 atoms): 182 to 438 s each on 8 vCPUs (AMD EPYC, Intel Xeon).", "ωB97X-D3(BJ) relaxations and vibrations, and single points in four functionals, in PySCF, 2 runs (2 to 4 atoms): 8 to 23 s each on 4 vCPUs (AMD EPYC).", "search for a reaction's path, with the learned potential OrbMol-v2, 2 runs (9 atoms): 261 to 382 s each on 16 vCPUs (AMD EPYC).", "ωB97X-D3(BJ) saddle search and vibrations, and single points in four functionals, in PySCF (9 atoms): 1,326 s on 8 vCPUs (AMD EPYC).", "ωB97X-D3(BJ) relaxation of a complex, its vibrations, and single points in four functionals, in PySCF (9 atoms): 756 s on 8 vCPUs (AMD EPYC).", "CCSD(T) in a triple-zeta basis, and MP2 in that and a quadruple-zeta one, in PySCF (9 atoms): 1,080 s on 16 vCPUs (AMD EPYC).", "CCSD(T) in a triple-zeta basis, and MP2 in that and a quadruple-zeta one, in PySCF, 2 runs (5 to 7 atoms): 304 to 744 s each on 8 vCPUs (AMD EPYC).", "CCSD(T) in a triple-zeta basis, and MP2 in that and a quadruple-zeta one, in PySCF, 2 runs (2 to 4 atoms): 4 to 10 s each on 4 vCPUs (AMD EPYC)."]}